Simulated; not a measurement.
{"property": "segregation of a dopant, solute or vacancy to a planar fault", "host": "SiC", "host_structure": "zinc-blende", "fault": "extrinsic stacking fault on (1 1 1)", "guest": "Ga on a site of Si, at a charge of −1", "series": ["Guests on sites of Si at the extrinsic stacking fault on (1 1 1) in zinc-blende SiC"], "definition": "A segregation energy is that of the cell with the guest at a site, less that with it at the reference, 11.6 Å from the fault's middle. A negative one means that the fault binds the guest. The cell has a uniform background of opposite charge, and no free carriers. The record is for this charge alone, which needn't be the stable one. The fault is polar: in r²SCAN an electron's potential energy steps by +0.253 eV across it, as the height rises towards the cation face. So a negative guest lies 0.253 eV higher anywhere above the fault, until free carriers screen the step. Its energies are shifted to count from the crystal on the other side, with the repeated cell's own field taken out. Every method takes r²SCAN's step, so they agree more than they otherwise would.", "method": "r²SCAN, with plane waves and PAW, in a fixed periodic cell of 240 sites, in which the faults lie 25 Å apart and the guest 10.7 Å from its images. The learned potential PET-MAD, which knows no charge, relaxed 24 starts, with the guest or its neighbours pushed off each site. r²SCAN relaxed every atom, from each ideal site, shaken and without symmetry. The plane waves faded out smoothly about a cutoff of 390 eV, with Gaussian smearing of 0.01 eV, and energies are taken to zero width. The k-mesh was 2×2×1, shifted off Γ. The DFT code's search for lower electronic states ran on each final structure, and included magnetic ones. HSE06 and PBEsol repeated the main sites as single points on r²SCAN's structures, at 390 and 390 eV. The structures were scaled by 1.000 for PBEsol, which brings the pure host to that functional's own volume. There is no spin–orbit coupling, and no vibration or temperature. Neighbours are listed out to 2.30 Å, or to 1.22 times the nearest one's distance if that is more.", "known_errors": "No segregation energy has been checked against a measurement. Wider or longer cells moved ten guests' energies by 0.003 eV (3%) on average, and at most by 0.019. A search with about three times the starts, and harder shakes, changed one of 32 cases drawn at random by over 0.01 eV: an interstitial H, by 0.08. None of those guests had a lone pair.", "segregation_energy_on_the_site_nearest_the_fault's_middle_eV": {"r2SCAN": 0.098, "HSE06": 0.095, "PBEsol": 0.102}, "agreement": "The methods agree on the sign. They span 0.007, or 7% of their mean size.", "lowest_site_near_the_fault": {"height_ang": -3.47, "segregation_energy_eV": {"r2SCAN": -0.02, "HSE06": -0.025, "PBEsol": -0.02}}, "sites": [{"height_ang": -0.95, "segregation_energy_eV": {"r2SCAN": 0.098, "HSE06": 0.095, "PBEsol": 0.102}, "r2SCAN": {"without_the_guest": {"stacking": "cubic", "neighbours_ang": "4 C at 1.885", "bader_charge_e": 2.9}, "neighbours_ang": "4 C at 1.998", "move_off_the_site_ang": 0.01, "bader_charge_e": 1.33, "gap_on_a_mesh_that_misses_the_band_edges_eV": 1.89}}, {"height_ang": 1.57, "segregation_energy_eV": {"r2SCAN": 0.107, "HSE06": 0.105, "PBEsol": 0.105}, "r2SCAN": {"without_the_guest": {"stacking": "hexagonal", "neighbours_ang": "3 C at 1.888, 1 C at 1.893", "bader_charge_e": 2.88}, "neighbours_ang": "3 C at 1.997, 1 C at 2.003", "move_off_the_site_ang": 0.0, "bader_charge_e": 1.31, "gap_on_a_mesh_that_misses_the_band_edges_eV": 1.85}}, {"height_ang": -3.47, "segregation_energy_eV": {"r2SCAN": -0.02, "HSE06": -0.025, "PBEsol": -0.02}, "r2SCAN": {"without_the_guest": {"stacking": "hexagonal", "neighbours_ang": "3 C at 1.888, 1 C at 1.893", "bader_charge_e": 2.88}, "neighbours_ang": "3 C at 1.997, 1 C at 2.004", "move_off_the_site_ang": 0.0, "bader_charge_e": 1.31, "gap_on_a_mesh_that_misses_the_band_edges_eV": 1.97}}, {"height_ang": 4.09, "segregation_energy_eV": {"r2SCAN": 0.231}, "r2SCAN": {"without_the_guest": {"stacking": "cubic", "neighbours_ang": "4 C at 1.885", "bader_charge_e": 2.9}, "neighbours_ang": "4 C at 1.999", "move_off_the_site_ang": 0.01, "bader_charge_e": 1.33, "gap_on_a_mesh_that_misses_the_band_edges_eV": 1.82}}, {"height_ang": -11.01, "segregation_energy_eV": {"r2SCAN": -0.001}, "r2SCAN": {"without_the_guest": {"stacking": "cubic", "neighbours_ang": "4 C at 1.886", "bader_charge_e": 2.89}, "neighbours_ang": "3 C at 1.995, 1 C at 2.002", "move_off_the_site_ang": 0.0, "bader_charge_e": 1.31, "gap_on_a_mesh_that_misses_the_band_edges_eV": 2.13}}, {"height_ang": 11.64, "role": "the reference", "stands_at_eV": 0.253, "r2SCAN": {"without_the_guest": {"stacking": "cubic", "neighbours_ang": "4 C at 1.886", "bader_charge_e": 2.89}, "neighbours_ang": "3 C at 1.995, 1 C at 2.002", "move_off_the_site_ang": 0.0, "bader_charge_e": 1.31, "gap_on_a_mesh_that_misses_the_band_edges_eV": 2.07}}], "clean_fault_r2SCAN": {"energy_mJ_per_m2": -1.5, "expansion_along_the_normal_ang": 0.015, "volume_for_each_site_ang3": 10.34}, "perfect_crystal_r2SCAN": {"space_group": "F-43m (216)", "unstrained_cell_to_which_the_indices_refer": {"a_ang": 4.356, "b_ang": 4.356, "c_ang": 4.356, "alpha": 90.0, "beta": 90.0, "gamma": 90.0}, "bulk_modulus_at_fixed_shape_and_sites_GPa": 227, "unstrained_gap_eV": 1.72}, "structures_r2SCAN": {"about": "The atoms are those nearest the guest, in Å from it, with z along the fault's normal.", "cell_ang": [[9.241, -5.336, 0.0], [0.0, 10.671, 0.0], [0.0, 0.0, 25.167]], "at_a_height_of_-0.95_ang": ["Ga 0.000 0.000 0.000", "C 0.000 0.000 1.997", "C -1.630 -0.941 -0.670", "C 1.630 -0.941 -0.670", "C 0.000 1.882 -0.670", "Si 1.533 0.885 2.523", "Si 0.000 -1.770 2.523", "Si -1.533 0.885 2.523", "Si 1.530 2.677 -0.018", "Si 3.084 -0.013 -0.018", "Si -1.553 -2.664 -0.018", "Si 1.553 -2.664 -0.018", "Si -3.084 -0.013 -0.018", "Si -1.530 2.677 -0.018", "Si -1.552 -0.896 -2.518", "Si 1.552 -0.896 -2.518", "Si 0.000 1.792 -2.518", "C 0.000 0.000 -3.150"], "at_the_reference": ["Ga 0.000 0.000 0.000", "C 1.630 0.941 -0.664", "C 0.000 -1.882 -0.664", "C -1.630 0.941 -0.664", "C 0.000 0.000 2.002", "Si 1.554 0.897 -2.507", "Si 0.000 -1.794 -2.507", "Si -1.554 0.897 -2.507", "Si 1.555 2.664 -0.010", "Si 3.084 0.014 -0.010", "Si -1.531 -0.884 2.526", "Si -1.530 -2.678 -0.010", "Si 1.531 -0.884 2.526", "Si 1.529 -2.678 -0.010", "Si -3.084 0.014 -0.010", "Si 0.000 1.768 2.526", "Si -1.555 2.664 -0.010"]}, "run_times": ["r²SCAN relaxation of the perfect crystal, in the DFT code (2 atoms): 8 s on 8 vCPUs (AMD EPYC).", "r²SCAN relaxation of a fault, with single points of it and of the perfect crystal, in the DFT code, 2 runs (20 to 38 atoms): 52 to 78 s each on 16 vCPUs (AMD EPYC, Intel Xeon 6975P-C).", "a search of a guest's sites and forms on the learned potential PET-MAD (240 atoms): 116 s on 16 vCPUs (AMD EPYC).", "r²SCAN runs of the wide cell without a guest, in the DFT code, 2 runs (240 atoms): 22 to 117 s each on 16 vCPUs (AMD EPYC 9755).", "r²SCAN relaxation and single point of a guest at one site, in the DFT code, 6 runs (240 atoms): 137 to 316 s each on 16 vCPUs (AMD EPYC, Intel Xeon).", "HSE06 single points on r²SCAN's structures, in the DFT code (240 atoms): 1,237 s on 32 vCPUs (AMD EPYC 9755).", "PBEsol search for the perfect crystal's volume, in the DFT code (2 atoms): 3 s on 8 vCPUs (AMD EPYC).", "PBEsol single points on r²SCAN's structures, in the DFT code, 4 runs (240 atoms): 62 to 217 s each on 16 vCPUs (AMD EPYC, Intel Xeon)."]}